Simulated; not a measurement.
{"formula": "FrBeF3", "space_group": "Pnma", "property": "orbital make-up of the electronic states", "method": {"name": "r²SCAN, with Löwdin's projections of the states", "program": "our DFT code", "known_error": "In our tests on 61 crystals, our DFT code and VASP agreed within 0.05 eV on a centre and 1 point on a share nine times in ten, but another choice of orbitals often changes a share by 10 to 60% of itself, and typically moves a centre by 0.1 eV, or by 0.3 for an early metal's d and 0.7 for a metal's p."}, "notes": ["Our DFT code projects the states on free atoms' orbitals, made orthogonal by Löwdin's method, and our own script averages over energy, so counts and shares are approximate.", "A shell's centre is the mean energy of the middle 80% of its filled states, over all its element's atoms, and its marks are the means around their 10% and 90% points. Its count includes its share of the bonds, so a formally empty shell has one too.", "What a shell has below the lowest energy that is counted, as in the 2s bands of N, O and F, is left out, so its count can be short.", "Energies are from the valence-band top, and states are counted down to −12 eV. A shell may have gaps between its marks, so its centre is a mean and needn't be a level. Weight in a distant band can pull a mark far out, and the centre too.", "The shares of the highest filled and the lowest empty state are means over any states that are degenerate with them. Those within 0.3 eV can differ, since a flatter band nearby can outweigh that state.", "The values leave out spin–orbit coupling.", "The remaining notes are on the crystal's structure and ground state.", "Nearly all the compounds of Fr from which the hull is built are copies of like elements' compounds, so a missing competing phase is likelier than usual.", "The gap of a halide in r²SCAN is typically 25 to 35% too narrow, by our tests.", "With spin–orbit coupling a gap in r²SCAN is usually too narrow, so it needn't be nearer the real one than the gap without."], "caution": "Some of these results are doubtful; see the notes after them.", "values": {"filled_shells": {"F 2p": {"electrons_per_atom": 5.7, "centre_eV": -1.46, "lower_mark_eV": -3.8, "upper_mark_eV": -0.2}}, "shares_within_0.3_eV_of_the_valence_band_top_percent": {"F 2p": 92, "the rest": 8}, "shares_within_0.3_eV_of_the_conduction_band_bottom_percent": {"F 2p": 1, "the rest": 99}, "shares_of_the_highest_filled_state_percent": {"F 2p": 90, "the rest": 10}, "shares_of_the_lowest_empty_state_percent": {"the rest": 100}}, "structure": {"cell": {"a": 4.893, "b": 6.187, "c": 12.737}, "sites": [["Fr", "4c", 0.2352, 0.25, 0.1062], ["Be", "4c", 0.3125, 0.25, 0.8196], ["F", "4c", 0.1274, 0.25, 0.7169], ["F", "8d", 0.2379, 0.5441, 0.3811]], "relaxed_in": "r²SCAN", "starting_structure": "a guess, made by putting other elements into another crystal's structure, with its cell estimated from like compounds, by learned potentials and a fit to DFT's volumes"}, "ground_state": {"method": "r²SCAN", "program": "our DFT code", "energy_above_hull_meV_per_atom": 2, "magnetic_order": "none"}, "notes_on_the_results": {"notes": ["The rest of the states lies in shells that aren't named, such as most elements' outer s, or in no orbital, as between the atoms. At the conduction-band bottom it is so large that the named shells are a poor description. Most metals' empty p shells aren't projected on, so their neighbours' counts and shares take in part of that weight."]}, "run_times": {"this_property": ["Our DFT code, r²SCAN single point with density of states (20 atoms, 60 k-points, 540-point k-mesh for the density of states): 53 s on 16 vCPUs (Intel Xeon)."]}}